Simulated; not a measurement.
{"formula": "La2MnRh3Ge4", "space_group": "P-4m2", "property": "Bader charges", "method": {"name": "r²SCAN, with Bader's analysis of the density", "program": "our DFT code", "known_error": "In our tests on over 100 crystals, our DFT code's and VASP's mean charges of an element differed by 0.01 e in the median, and by about 0.3 e at most, in perchlorates, where our DFT code's match a calculation with all the electrons."}, "notes": ["Sites are numbered by element in the order of the structure's list, and are given only where an element's atoms differ by 0.05 e or more.", "A Bader charge is not an oxidation state: in a salt it's usually smaller, and in an alloy it also counts how the atoms share the space.", "Our own script averages the atoms' charges, and gives any maximum of the density on a bond between two like atoms of a non-metal or metalloid to those atoms.", "Electrons between the atoms, as in an electride, count as an atom's unless the density has a maximum there.", "The remaining notes are on the crystal's structure and ground state.", "r²SCAN can give a metal moments that are too large, or that the real one lacks, and can choose the wrong order."], "caution": "The crystal's structure or ground state is in some doubt; see the notes after the results.", "structure": {"cell": {"a": 4.182, "c": 10.756}, "sites": [["La", "2g", 0, 0.5, 0.252], ["Mn", "1a", 0, 0, 0], ["Rh", "1b", 0.5, 0.5, 0], ["Rh", "1c", 0.5, 0.5, 0.5], ["Rh", "1d", 0, 0, 0.5], ["Ge", "2g", 0, 0.5, 0.621], ["Ge", "2g", 0, 0.5, 0.87]], "relaxed_in": "r²SCAN", "starting_structure": "a guess, made by putting other elements into another crystal's structure, and relaxing or resizing it with learned potentials"}, "values": {"mean_charges_e": {"La": 1.55, "Mn": 0.59, "Rh": -0.69, "Ge": -0.4}, "charges_of_unlike_sites_e": {"Rh1": -0.81, "Rh2": -0.63, "Rh3": -0.63, "Ge1": -0.13, "Ge2": -0.68}, "mean_basin_volumes_Å3": {"La": 21.3, "Mn": 13.2, "Rh": 19.3, "Ge": 18.6}}, "ground_state": {"method": "r²SCAN", "program": "our DFT code", "energy_above_hull_meV_per_atom": 4, "magnetic_order": "antiferromagnetic"}, "notes_on_the_results": {"notes": ["The remaining notes are on the crystal's structure and ground state.", "In its magnetic order, a distortion shifts atoms by up to 0.01 Å, which is averaged out in the structure that is given."]}, "run_times": {"this_property": ["Our DFT code, r²SCAN single point with Bader charges (20 atoms, 240 k-points, spin-polarised): 86 s on 16 vCPUs (AMD EPYC)."]}}